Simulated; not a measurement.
{"formula": "ScAgAs2", "space_group": "P4/nmm", "property": "plasma frequency and Fermi velocity", "method": {"name": "r²SCAN", "program": "The DFT code and BoltzTraP2 26.3.1", "known_error": "In our tests on 28 metals, its plasma frequencies missed the measured ones by 13% in the median and were mostly too high, most of all in the magnets Fe and FeSn, at 1.7 and 2.6 times the measured."}, "notes": ["BoltzTraP2 interpolated the bands from 16380 irreducible k-points. The sums over the Fermi surface are at 300 K, without spin–orbit coupling. The plasma frequency is Drude's, unscreened. All electrons are taken to have one mean free path λ, which isn't calculated. Correlations that make electrons heavier are left out."], "values": {"plasma_frequency_eV": 4.7, "rms_fermi_velocity_1e5_m_per_s": 7.91, "resistivity_times_mean_free_path_1e-16_ohm_m2": 21.6, "lowest_plasma_frequency_eV": 1.77, "highest_plasma_frequency_eV": 5.62, "resistivity_times_mean_free_path_along_best_axis_1e-16_ohm_m2": 15.8, "resistivity_times_mean_free_path_along_worst_axis_1e-16_ohm_m2": 82.9}, "structure": {"origin_choice": 2, "cell": {"a": 3.834, "c": 10.183}, "sites": [["Sc", "2c", 0.25, 0.25, 0.2817], ["Ag", "2a", 0.75, 0.25, 0], ["As", "2b", 0.75, 0.25, 0.5], ["As", "2c", 0.25, 0.25, 0.8019]], "relaxed_in": "r²SCAN", "starting_structure": "a guess, made by putting other elements into a known structure and scaling its cell"}, "ground_state": {"method": "r²SCAN", "program": "dft", "energy_above_hull_meV_per_atom": 112, "magnetic_order": "none"}, "notes_on_the_results": {"notes": ["The plasma frequency is 5.62 eV in the ab plane and 1.77 along c, with a root mean square of 4.70. On their own k-mesh, these sums have 0.25 states per eV and atom at the Fermi level.", "The resistivity times λ is 15.8 × 10⁻¹⁶ Ω m² in the ab plane and 82.9 along c, with a harmonic mean of 21.6."]}, "run_times": {"this_property": ["r²SCAN single point with band energies, 2 runs (8 atoms, 300 k-points): 15 s (bands at 60 k-points) and 18 s (bands at 140 k-points) on 4 vCPUs (AMD EPYC).", "r²SCAN single point with band energies, 24 runs (8 atoms, 300 k-points): from 9 s (bands at 320 k-points) to 31 s (bands at 1,638 k-points) on 16 vCPUs (AMD EPYC), summing to 7.8 min.", "BoltzTraP2, band interpolation and Boltzmann transport, 5 runs (8 atoms): from 6 s (4 bands, 60 irreducible k-points) to 45 s (5 bands, 2,223 irreducible k-points) on 4 vCPUs (AMD EPYC), summing to 80 s.", "BoltzTraP2, band interpolation and Boltzmann transport, 2 runs (8 atoms, 5 bands): 3.2 min (5,950 irreducible k-points) and 25 min (16,380 irreducible k-points) on 32 vCPUs (AMD EPYC).", "Together these used 18 vCPU-hours."]}}